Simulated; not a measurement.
{"series": "Adsorption of single atoms on Ru(0001), with a quarter layer of O in hcp hollows (2×2), beyond DFT", "what_changes": "the element", "about": "These values are gathered from the members' own records, and the series may have further members that aren't given here. A pair of members is compared in the methods that have both. The methods disagree on it if two put it in opposite orders, each by more than any stated margin, and it's otherwise too close to tell if one is within that margin. Signs are counted likewise. A percentage is null where the mean size is within the margin. Agreement between methods doesn't show that they're right.", "quantities": [{"quantity": "adsorption energy, in eV", "methods_and_checks": ["Plane-wave PAW DFT, with one adsorbate in a periodic slab's cell. A learned potential proposed the poses, r²SCAN+rVV10 relaxed the best, and the other functionals took its lowest structure, which they relaxed again on metals and left as it was elsewhere, so another form may be lower in them. Each value is for the lowest structure found in which the adsorbate stays whole, counted from the clean slab and the free adsorbate, and is negative for binding. A member that reacted in every start, or in effect in its lowest structure, is missing. Reactions weren't searched for and no barrier was calculated, so a member with no remark on a lower product may be only metastable too. Members can also differ in their cell, as each one's coverage shows, and unlike surfaces in their slab's thickness and in how fully they're ended. The methods beyond DFT are single points on r²SCAN+rVV10's structures. The RPA takes the whole slab and PBEsol's orbitals, and rSE adds renormalised single excitations. A CCSD(T)-corrected value is RPA+rSE's on the slab, or failing that r²SCAN+rVV10's, plus CCSD(T)'s difference from it on a capped cluster."], "members": [{"member": "H", "note": "1.0 per nm²; H bonded to the surface's Ru at 1.87 Å; in r²SCAN+rVV10 its class is unchecked against measurements; in RPA its class is unchecked against measurements", "RPA": -2.62, "r²SCAN+rVV10": -2.76, "rev-vdW-DF2": -2.78, "vdW-DF2": -2.5, "RPBE": -2.5}, {"member": "N", "note": "1.0 per nm²; N bonded to the surface's Ru at 1.87 Å; in r²SCAN+rVV10 its class is unchecked against measurements; in RPA its class is unchecked against measurements", "RPA": -4.92, "r²SCAN+rVV10": -5.31, "rev-vdW-DF2": -5.65, "vdW-DF2": -5.07, "RPBE": -5.13}, {"member": "O", "note": "1.0 per nm²; O bonded to the surface's Ru at 1.97 Å, with 2 Ru–O bonds of the slab opened; in r²SCAN+rVV10 its class is unchecked against measurements; in RPA its class is unchecked against measurements", "RPA": -4.73, "r²SCAN+rVV10": -5.4, "rev-vdW-DF2": -5.61, "vdW-DF2": -4.99, "RPBE": -4.93}, {"member": "F", "note": "1.0 per nm²; F bonded to the surface's Ru at 1.92 Å; in r²SCAN+rVV10 its class is unchecked against measurements; in RPA its class is unchecked against measurements", "RPA": -3.22, "r²SCAN+rVV10": -4.08, "rev-vdW-DF2": -4.21, "vdW-DF2": -3.96, "RPBE": -3.73}, {"member": "Cl", "note": "1.0 per nm²; Cl bonded to the surface's Ru at 2.48 Å; in r²SCAN+rVV10 its class is unchecked against measurements; in RPA its class is unchecked against measurements", "RPA": -2.94, "r²SCAN+rVV10": -3.59, "rev-vdW-DF2": -3.46, "vdW-DF2": -2.84, "RPBE": -2.88}], "agreement": {"margin": 0.05, "all methods": {"on_each_member's_sign": {"agree": 5, "disagree": 0}, "on_each_pair's_order": {"agree": 9, "disagree": 1}}, "r²SCAN+rVV10 against RPA": {"on_each_member's_sign": {"agree": 5, "disagree": 0}, "on_each_pair's_order": {"agree": 9, "disagree": 1}, "mean_difference": -0.542, "mean_absolute_difference_as_percent_of_the_mean_size": 14.7, "mean_absolute_difference_in_changes_between_members_as_percent_of_their_mean_size": 26.9}, "rev-vdW-DF2 against RPA": {"on_each_member's_sign": {"agree": 5, "disagree": 0}, "on_each_pair's_order": {"agree": 9, "disagree": 0, "too_close_to_tell": 1}, "mean_difference": -0.656, "mean_absolute_difference_as_percent_of_the_mean_size": 17.8, "mean_absolute_difference_in_changes_between_members_as_percent_of_their_mean_size": 31.6}, "vdW-DF2 against RPA": {"on_each_member's_sign": {"agree": 5, "disagree": 0}, "on_each_pair's_order": {"agree": 10, "disagree": 0}, "mean_difference": -0.186, "mean_absolute_difference_as_percent_of_the_mean_size": 7.4, "mean_absolute_difference_in_changes_between_members_as_percent_of_their_mean_size": 32.6}, "RPBE against RPA": {"on_each_member's_sign": {"agree": 5, "disagree": 0}, "on_each_pair's_order": {"agree": 10, "disagree": 0}, "mean_difference": -0.148, "mean_absolute_difference_as_percent_of_the_mean_size": 6.0, "mean_absolute_difference_in_changes_between_members_as_percent_of_their_mean_size": 23.9}}}]}